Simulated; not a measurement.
{"material": "Fm-3m PbSe(111) on P6₃/mmc Li₃P(10-10)", "family": "junctions of semiconductors and insulators", "design": {"substrate": "Li3P", "film": "PbSe", "fit": 1}, "method": "One abrupt interface between two stoichiometric slabs in vacuum, at 0 K, with the film strained to the substrate. Indices are on the axes of each space group's standard setting. Each crystal was relaxed beforehand in r²SCAN+rVV10 in VASP. The learned potential PET-MAD ranked its faces and endings, and with D3 chose the arrangement, and but for magnetic metals and some other magnets set the film's thinning and inner displacements and each slab's far face, which DFT holds as they are. r²SCAN+rVV10 in our DFT code (PAW, 480 eV, dipole correction) relaxed up to 6 Å on each side of the interface, and the same atoms of each slab alone, for up to three pairs of endings. The values are those of the pair with the highest work of separation less the cost of its two cuts, which is the potential's less what the bare slabs gain in DFT. Band edges are those of the unstrained bulk crystals in HSE06, plus any spin–orbit shift, lined up by the atoms' potentials in each slab's middle, and followed to the interface along any field there. The spin–orbit shifts of PbSe are HSE06's own, on that build. They're how far the whole zone's edges move, against the mean potential, when the coupling is turned on.", "check_against_measurements": {"summary": "The valence offsets were compared with published measurements on 103 pairs, whatever face was measured, and the conduction offsets on 40, many of them derived from measured gaps. They were 0.91 and 0.93 eV off (root mean square). Half of the valence offsets were within 0.38 eV, but 19 missed by over 1 eV, and the worst by 3.9 eV. Sorted afterwards, those with a face that is said to be made neutral by a partly filled plane, or with a warning of a field, did no better than predicting no change, and those with a gap of over 6 eV were about 1.2 eV off. The work and the dipole are unchecked. About a fifth of the library was added after this comparison: most of its magnets, ordered alloys and semimetals, every crystal of over 24 atoms, and those with Pr, Nd or a noble gas.", "properties": {"valence offset": {"bar": "missed, with a mean error in a change of 0.92 eV, against a bar of 0.35 and 1.76 for predicting no change", "least_change_taken_as_resolved": "0.95 eV"}, "conduction offset": {"bar": "missed, with a mean error in a change of 0.70 eV, against a bar of 0.35 and 1.42 for predicting no change", "least_change_taken_as_resolved": "0.95 eV"}}}, "known_limit": "Our DFT code often warns that a k-mesh, which is shifted off Γ, lacks the crystal's symmetry. For 107 bulk crystals with that warning, the HSE06 gaps were within 0.1 eV of VASP's. Its effect on the slabs is untested.", "warnings": ["Nothing tests how far the two crystals would react in time, or whether this interface could be grown. Other faces, endings or oxygen contents can give very different values."], "caution": "Some of these results are doubtful; see the notes after them.", "substrate": {"formula": "Li3P", "space_group": "P6_3/mmc", "lattice_lengths_A": [4.221, 4.221, 7.534], "face": "(10-10)", "cells_in_the_ending": 1, "outer_planes_before_relaxing": "Li, Li₂P at 1.2 Å, Li₂P at 2.4 Å (the cut goes through a plane of Li₂, and leaves it partly filled, with Li)", "on_the_relaxed_bare_face": "each element's outermost atom lies at a depth of 0.0 Å for Li and 1.2 Å for P", "hse06_gap_eV": 1.28, "r2scan_rvv10_gap_without_spin_orbit_coupling_eV": 1.05, "spin_orbit_coupling_included": false, "bare_ionisation_energy_eV": 3.39, "bare_electron_affinity_eV": 2.1}, "film": {"formula": "PbSe", "space_group": "Fm-3m", "lattice_lengths_A": [6.145, 6.145, 6.145], "face": "(111)", "cells_in_the_ending": 2, "outer_planes_before_relaxing": "Pb, Se₂ at 1.8 Å", "on_the_relaxed_bare_face": "each element's outermost atom lies at a depth of 0.0 Å for Pb and 1.3 Å for Se", "note": "The lattice lengths are the unstrained crystal's, and the bare levels the strained film's.", "hse06_gap_eV": 0.15, "r2scan_rvv10_gap_without_spin_orbit_coupling_eV": 0.57, "spin_orbit_coupling_included": true, "bare_ionisation_energy_eV": 4.06, "bare_electron_affinity_eV": 3.9}, "fit": "2 cells of PbSe(111) on 1 of Li₃P(10-10), with [1-10] along [1-210], in 31.8 Å² and 84 atoms; the film is strained by +0.1% and −2.9% in the plane and +1.8% along its normal", "values": {"valence_offset_eV": 0.56, "conduction_offset_eV": -0.57, "work_of_separation_J_per_m2": 0.7, "shortest_distance_across_A": 2.59, "interface_dipole_eV": 1.23, "alignment": "straddling (type I), with the lower conduction edge in PbSe and the higher valence edge in PbSe"}, "standard_errors": {}, "definitions": {"valence_offset_eV": "The film's valence edge less the substrate's.", "conduction_offset_eV": "The film's conduction edge less the substrate's.", "work_of_separation_J_per_m2": "The energy to part the interface into two relaxed slabs, with the film still strained.", "shortest_distance_across_A": "The shortest distance between an atom of the substrate and one of the film.", "interface_dipole_eV": "How far joining raises the film's levels against the substrate's, from where a common vacuum level puts them."}, "search": ["the learned potential PET-MAD, with D3's dispersion, relaxed 32 placings, and has a work of separation of 0.85 J/m² for this one", "Li₃P ends, before relaxing and in one cell of its face, in Li, Li₂P at 1.2 Å, Li₂P at 2.4 Å (the cut goes through a plane of Li₂, and leaves it partly filled, with Li)", "PbSe(111) is made neutral by a partly filled outer plane, and ends, before relaxing and in 2 cells of its face, in Pb, Se₂ at 1.8 Å"], "other_endings": [], "bonding": "shortest distance across 2.59 Å (Se–Li, the film's atom first); contacts within 1.17 times their covalent radii and 0.7 Å of both atoms' shortest: Se–Li 12.6 per nm² at 2.59–2.85 Å, Pb–Li 6.3 per nm² at 2.73–3.06 Å, Pb–P 3.1 per nm² at 2.78 Å", "structure": {"cell_A": [[4.221, 0.0, 0.0], [0.0, 7.534, 0.0], [0.0, 0.0, 64.0]], "symbols": "Li Li Li P Li Li P Li Li Li Li P Li Li P Li Li Li Li P Li Li P Li Li Li Li P Li Li P Li Li Li Li P Li Li P Li Li Li Li P Li Li P Li Li Li Li P Li Li P Li Pb Se Se Pb Pb Se Se Pb Pb Se Se Pb Pb Se Se Pb Pb Se Se Pb Pb Se Se Pb Pb Se Se Pb", "substrate_atoms": 56, "positions_from_the_learned_potential_A": [[2.12, 5.65, 6.68], [4.22, 3.2, 7.95], [0.0, 0.56, 7.95], [0.01, 5.65, 7.89], [2.11, 4.41, 9.08], [2.11, 6.89, 9.09], [2.11, 1.88, 8.95], [0.0, 5.65, 10.31], [0.0, 1.88, 10.26], [2.11, 3.13, 11.49], [2.11, 0.63, 11.49], [2.11, 5.65, 11.51], [0.0, 4.4, 12.7], [0.0, 6.9, 12.7], [0.0, 1.88, 12.7], [2.11, 5.65, 13.92], [2.11, 1.88, 13.92], [4.22, 3.13, 15.14], [4.22, 0.63, 15.14], [4.22, 5.65, 15.14], [2.11, 4.4, 16.36], [2.11, 6.9, 16.36], [2.11, 1.88, 16.36], [0.0, 5.65, 17.58], [0.0, 1.88, 17.58], [2.11, 3.13, 18.8], [2.11, 0.63, 18.8], [2.11, 5.65, 18.8], [0.0, 4.4, 20.01], [0.0, 6.9, 20.01], [0.0, 1.88, 20.01], [2.11, 5.65, 21.23], [2.11, 1.88, 21.23], [4.22, 3.13, 22.45], [4.22, 0.63, 22.45], [4.22, 5.65, 22.45], [2.11, 4.4, 23.67], [2.11, 6.9, 23.67], [2.11, 1.88, 23.67], [0.0, 5.65, 24.89], [0.0, 1.88, 24.89], [2.11, 3.13, 26.11], [2.11, 0.63, 26.11], [2.11, 5.65, 26.11], [0.0, 4.37, 27.43], [4.22, 6.86, 27.19], [4.22, 1.82, 27.32], [2.11, 6.18, 28.53], [2.11, 1.78, 28.47], [4.22, 2.89, 29.94], [4.22, 0.49, 29.82], [0.0, 5.54, 29.78], [2.11, 4.22, 29.81], [2.1, 6.72, 31.32], [2.11, 1.76, 30.86], [4.19, 1.0, 32.77], [4.2, 5.35, 57.32], [4.2, 3.07, 55.77], [2.09, 6.68, 55.94], [4.2, 0.51, 53.94], [2.09, 4.24, 54.08], [4.19, 5.63, 52.14], [2.08, 1.75, 52.23], [4.19, 3.1, 50.38], [2.08, 6.87, 50.38], [4.19, 0.59, 48.57], [2.08, 4.36, 48.57], [4.19, 5.62, 46.76], [2.08, 1.85, 46.76], [4.19, 3.1, 44.96], [2.08, 6.87, 44.96], [4.19, 0.59, 43.15], [2.08, 4.36, 43.15], [4.19, 5.62, 41.34], [2.08, 1.85, 41.34], [4.19, 3.1, 39.54], [2.08, 6.87, 39.54], [4.19, 0.61, 37.75], [2.08, 4.44, 37.75], [4.19, 5.75, 35.81], [2.08, 1.78, 36.0], [4.19, 3.12, 34.27], [2.08, 7.07, 34.03], [2.08, 3.92, 32.52]], "relaxed_positions_A": [[2.12, 5.65, 6.68], [4.22, 3.2, 7.95], [0.0, 0.56, 7.95], [0.01, 5.65, 7.89], [2.11, 4.41, 9.08], [2.11, 6.89, 9.09], [2.11, 1.88, 8.95], [0.0, 5.65, 10.31], [0.0, 1.88, 10.26], [2.11, 3.13, 11.49], [2.11, 0.63, 11.49], [2.11, 5.65, 11.51], [0.0, 4.4, 12.7], [0.0, 6.9, 12.7], [0.0, 1.88, 12.7], [2.11, 5.65, 13.92], [2.11, 1.88, 13.92], [4.22, 3.13, 15.14], [4.22, 0.63, 15.14], [4.22, 5.65, 15.14], [2.11, 4.4, 16.36], [2.11, 6.9, 16.36], [2.11, 1.88, 16.36], [0.0, 5.65, 17.58], [0.0, 1.88, 17.58], [2.11, 3.13, 18.8], [2.11, 0.63, 18.8], [2.11, 5.65, 18.8], [0.0, 4.4, 20.01], [0.0, 6.9, 20.01], [0.0, 1.88, 20.01], [2.11, 5.65, 21.23], [2.11, 1.88, 21.23], [4.22, 3.13, 22.45], [4.22, 0.63, 22.45], [4.22, 5.65, 22.45], [2.11, 4.4, 23.67], [2.11, 6.9, 23.67], [2.11, 1.88, 23.67], [0.0, 5.65, 24.89], [0.0, 1.88, 24.89], [2.11, 3.13, 26.11], [2.11, 0.63, 26.11], [2.11, 5.65, 26.11], [-0.0, 4.37, 27.47], [4.22, 6.87, 27.18], [4.22, 1.82, 27.32], [2.11, 6.2, 28.55], [2.11, 1.79, 28.49], [4.22, 2.9, 30.01], [4.22, 0.5, 29.85], [-0.0, 5.55, 29.81], [2.11, 4.23, 29.88], [2.1, 6.75, 31.37], [2.11, 1.76, 30.88], [4.19, 0.96, 32.85], [4.2, 5.34, 57.35], [4.2, 3.06, 55.8], [2.09, 6.66, 55.97], [4.2, 0.5, 53.97], [2.09, 4.23, 54.11], [4.2, 5.62, 52.17], [2.09, 1.73, 52.27], [4.2, 3.09, 50.41], [2.09, 6.86, 50.41], [4.2, 0.58, 48.6], [2.09, 4.35, 48.6], [4.2, 5.6, 46.8], [2.09, 1.84, 46.8], [4.2, 3.09, 44.99], [2.09, 6.86, 44.99], [4.2, 0.58, 43.18], [2.09, 4.35, 43.18], [4.2, 5.6, 41.38], [2.09, 1.84, 41.38], [4.2, 3.09, 39.57], [2.09, 6.86, 39.57], [4.2, 0.6, 37.8], [2.08, 4.41, 37.77], [4.19, 5.73, 35.87], [2.09, 1.76, 36.07], [4.2, 3.1, 34.31], [2.08, 7.03, 34.07], [2.09, 3.95, 32.59]], "largest_force_eV_per_A": 0.07}, "notes_on_the_results": {"warnings": ["Li₃P's bare levels, and so the dipole, are those of its partly filled plane, and may be far from a real surface's. So may the line-up, where the crystals hardly bond.", "PbSe's bare levels, and so the dipole, are those of its partly filled plane, and may be far from a real surface's. So may the line-up, where the crystals hardly bond.", "Spin–orbit coupling may close or invert PbSe's gap, so its edges may be out by a few tenths of an eV.", "The comparison with measurements had no search of the whole zone, and took every spin–orbit shift from r²SCAN, so it doesn't test how the edges of PbSe are found here."]}, "run_times": ["structure search with the learned potential PET-MAD and D3 (84 atoms): 128 s on 16 vCPUs (AMD EPYC).", "r²SCAN+rVV10 potentials and edges of a bulk crystal in our DFT code, 2 runs (2 to 8 atoms): 4 s each on 16 vCPUs (AMD EPYC).", "HSE06 band edges of a bulk crystal in our DFT code, 2 runs (2 to 8 atoms): 5 to 6 s each on 16 vCPUs (AMD EPYC).", "r²SCAN+rVV10 relaxation of a slab in our DFT code, 3 runs (28 to 84 atoms): 40 to 157 s each on 16 vCPUs (AMD EPYC, Intel Xeon).", "r²SCAN+rVV10 single point of a slab in our DFT code, 3 runs (28 to 84 atoms): 18 to 83 s each on 16 vCPUs (AMD EPYC).", "HSE06 band edges of Li₃P, at listed points and over the zone, in our DFT code (8 atoms): 10 s on 16 vCPUs (Intel Xeon).", "HSE06 band edges of PbSe, at listed points and over the zone, in our DFT code (2 atoms): 9 s on 16 vCPUs (Intel Xeon).", "HSE06 band edges of PbSe over the zone, without and with spin–orbit coupling, each started from r²SCAN, in our DFT code (2 atoms): 41 s on 16 vCPUs (Intel Xeon)."]}